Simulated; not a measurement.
{"series": "Guests on sites of Zn at the intrinsic stacking fault on (1 1 1) in zinc-blende ZnSe", "what_changes": "the guest", "about": "These values are gathered from the members' own records, and the series may have further members that aren't given here. A pair of members is compared in the methods that have both. The methods disagree on it if two put it in opposite orders, each by more than any stated margin, and it's otherwise too close to tell if one is within that margin. Signs are counted likewise. A percentage is null where the mean size is within the margin. Agreement between methods doesn't show that they're right.", "quantities": [{"quantity": "the segregation energy on the site nearest the fault's middle, in eV", "methods_and_checks": [{"for": ["Li on a site of Zn, at a charge of −1", "Na on a site of Zn, at a charge of −1", "Cu on a site of Zn, at a charge of −1", "Ag on a site of Zn, at a charge of −1"], "about": "Each energy is against a site far from the fault, and is negative where the fault binds the guest. The fault is polar: in r²SCAN an electron's potential energy steps by +0.013 eV across it, as the height rises towards the cation face. So a negative guest lies 0.013 eV higher anywhere above the fault, until free carriers screen the step. Its energies are shifted to count from the crystal on the other side, with the repeated cell's own field taken out. Every method takes r²SCAN's step, so they agree more than they otherwise would. r²SCAN relaxed a member in the DFT code, with plane waves and PAW, and any other functional is a single point on that structure, scaled to its own volume but for HSE06 and TASK. No segregation energy has been checked against a measurement."}, {"for": ["Be on a site of Zn, neutral", "Mg on a site of Zn, neutral", "Ca on a site of Zn, neutral", "Mn on a site of Zn, neutral", "Co on a site of Zn, neutral", "Cd on a site of Zn, neutral", "Hg on a site of Zn, neutral"], "about": "Each energy is against a site far from the fault, and is negative where the fault binds the guest. r²SCAN relaxed a member in the DFT code, with plane waves and PAW, and any other functional is a single point on that structure, scaled to its own volume but for HSE06 and TASK. No segregation energy has been checked against a measurement."}, {"for": ["Al on a site of Zn, at a charge of +1", "Sc on a site of Zn, at a charge of +1", "Fe on a site of Zn, at a charge of +1", "Ga on a site of Zn, at a charge of +1", "In on a site of Zn, at a charge of +1"], "about": "Each energy is against a site far from the fault, and is negative where the fault binds the guest. The fault is polar: in r²SCAN an electron's potential energy steps by +0.013 eV across it, as the height rises towards the cation face. So a positive guest lies 0.013 eV higher anywhere below the fault, until free carriers screen the step. Its energies are shifted to count from the crystal on the other side, with the repeated cell's own field taken out. Every method takes r²SCAN's step, so they agree more than they otherwise would. r²SCAN relaxed a member in the DFT code, with plane waves and PAW, and any other functional is a single point on that structure, scaled to its own volume but for HSE06 and TASK. No segregation energy has been checked against a measurement."}], "members": [{"member": "Li on a site of Zn, at a charge of −1", "r2SCAN": 0.001, "HSE06": 0.004, "PBEsol": 0.0}, {"member": "Be on a site of Zn, neutral", "r2SCAN": 0.016, "HSE06": 0.016, "PBEsol": 0.013}, {"member": "Na on a site of Zn, at a charge of −1", "r2SCAN": -0.043, "HSE06": -0.036, "PBEsol": -0.043}, {"member": "Mg on a site of Zn, neutral", "r2SCAN": -0.025, "HSE06": -0.022, "PBEsol": -0.028}, {"member": "Al on a site of Zn, at a charge of +1", "r2SCAN": -0.003, "HSE06": 0.0, "PBEsol": -0.005}, {"member": "Ca on a site of Zn, neutral", "r2SCAN": -0.095, "HSE06": -0.084, "PBEsol": -0.092}, {"member": "Sc on a site of Zn, at a charge of +1", "r2SCAN": -0.058, "HSE06": -0.052, "PBEsol": -0.061}, {"member": "Mn on a site of Zn, neutral", "r2SCAN": -0.018, "HSE06": -0.018, "PBEsol": -0.015}, {"member": "Fe on a site of Zn, at a charge of +1", "r2SCAN": -0.003, "HSE06": -0.003, "PBEsol": -0.002}, {"member": "Co on a site of Zn, neutral", "r2SCAN": 0.021, "HSE06": 0.012, "PBEsol": 0.035}, {"member": "Cu on a site of Zn, at a charge of −1", "r2SCAN": 0.03, "HSE06": 0.024, "PBEsol": 0.03}, {"member": "Ga on a site of Zn, at a charge of +1", "r2SCAN": 0.003, "HSE06": 0.005, "PBEsol": 0.003}, {"member": "Ag on a site of Zn, at a charge of −1", "r2SCAN": -0.002, "HSE06": 0.001, "PBEsol": 0.003}, {"member": "Cd on a site of Zn, neutral", "r2SCAN": -0.022, "HSE06": -0.017, "PBEsol": -0.02}, {"member": "In on a site of Zn, at a charge of +1", "r2SCAN": -0.015, "HSE06": -0.01, "PBEsol": -0.014}, {"member": "Hg on a site of Zn, neutral", "r2SCAN": -0.012, "HSE06": -0.007, "PBEsol": -0.01}], "agreement": {"margin": 0.01, "all methods": {"on_each_member's_sign": {"agree": 9, "disagree": 0, "too_close_to_tell": 7}, "on_each_pair's_order": {"agree": 87, "disagree": 0, "too_close_to_tell": 33}}, "HSE06 against r2SCAN": {"on_each_member's_sign": {"agree": 9, "disagree": 0, "too_close_to_tell": 7}, "on_each_pair's_order": {"agree": 91, "disagree": 0, "too_close_to_tell": 29}, "mean_difference": 0.00237, "mean_absolute_difference_as_percent_of_the_mean_size": 18.5, "mean_absolute_difference_in_changes_between_members_as_percent_of_their_mean_size": 15.4}, "PBEsol against r2SCAN": {"on_each_member's_sign": {"agree": 10, "disagree": 0, "too_close_to_tell": 6}, "on_each_pair's_order": {"agree": 91, "disagree": 0, "too_close_to_tell": 29}, "mean_difference": 0.00119, "mean_absolute_difference_as_percent_of_the_mean_size": 11.7, "mean_absolute_difference_in_changes_between_members_as_percent_of_their_mean_size": 12.4}}}, {"quantity": "the segregation energy on the next site, 2.9 Å from the fault's middle, in eV", "methods_and_checks": [{"for": ["Li on a site of Zn, at a charge of −1", "Na on a site of Zn, at a charge of −1", "Cu on a site of Zn, at a charge of −1", "Ag on a site of Zn, at a charge of −1"], "about": "Each energy is against a site far from the fault, and is negative where the fault binds the guest. The fault is polar: in r²SCAN an electron's potential energy steps by +0.013 eV across it, as the height rises towards the cation face. So a negative guest lies 0.013 eV higher anywhere above the fault, until free carriers screen the step. Its energies are shifted to count from the crystal on the other side, with the repeated cell's own field taken out. Every method takes r²SCAN's step, so they agree more than they otherwise would. r²SCAN relaxed a member in the DFT code, with plane waves and PAW, and any other functional is a single point on that structure, scaled to its own volume but for HSE06 and TASK. No segregation energy has been checked against a measurement."}, {"for": ["Be on a site of Zn, neutral", "Mg on a site of Zn, neutral", "Ca on a site of Zn, neutral", "Mn on a site of Zn, neutral", "Co on a site of Zn, neutral", "Cd on a site of Zn, neutral", "Hg on a site of Zn, neutral"], "about": "Each energy is against a site far from the fault, and is negative where the fault binds the guest. r²SCAN relaxed a member in the DFT code, with plane waves and PAW, and any other functional is a single point on that structure, scaled to its own volume but for HSE06 and TASK. No segregation energy has been checked against a measurement."}, {"for": ["Al on a site of Zn, at a charge of +1", "Sc on a site of Zn, at a charge of +1", "Fe on a site of Zn, at a charge of +1", "Ga on a site of Zn, at a charge of +1", "In on a site of Zn, at a charge of +1"], "about": "Each energy is against a site far from the fault, and is negative where the fault binds the guest. The fault is polar: in r²SCAN an electron's potential energy steps by +0.013 eV across it, as the height rises towards the cation face. So a positive guest lies 0.013 eV higher anywhere below the fault, until free carriers screen the step. Its energies are shifted to count from the crystal on the other side, with the repeated cell's own field taken out. Every method takes r²SCAN's step, so they agree more than they otherwise would. r²SCAN relaxed a member in the DFT code, with plane waves and PAW, and any other functional is a single point on that structure, scaled to its own volume but for HSE06 and TASK. No segregation energy has been checked against a measurement."}], "members": [{"member": "Li on a site of Zn, at a charge of −1", "r2SCAN": -0.005, "HSE06": -0.004, "PBEsol": -0.005}, {"member": "Be on a site of Zn, neutral", "r2SCAN": 0.018, "HSE06": 0.02, "PBEsol": 0.017}, {"member": "Na on a site of Zn, at a charge of −1", "r2SCAN": -0.02, "HSE06": -0.019, "PBEsol": -0.02}, {"member": "Mg on a site of Zn, neutral", "r2SCAN": -0.012, "HSE06": -0.01, "PBEsol": -0.013}, {"member": "Al on a site of Zn, at a charge of +1", "r2SCAN": 0.012, "HSE06": 0.016, "PBEsol": 0.011}, {"member": "Ca on a site of Zn, neutral", "r2SCAN": -0.028, "HSE06": -0.026, "PBEsol": -0.03}, {"member": "Sc on a site of Zn, at a charge of +1", "r2SCAN": -0.017, "HSE06": -0.012, "PBEsol": -0.02}, {"member": "Mn on a site of Zn, neutral", "r2SCAN": -0.012, "HSE06": -0.011, "PBEsol": -0.011}, {"member": "Fe on a site of Zn, at a charge of +1", "r2SCAN": 0.003, "HSE06": 0.006, "PBEsol": 0.0}, {"member": "Co on a site of Zn, neutral", "r2SCAN": 0.016, "HSE06": 0.01, "PBEsol": 0.025}, {"member": "Cu on a site of Zn, at a charge of −1", "r2SCAN": 0.009, "HSE06": 0.005, "PBEsol": 0.012}, {"member": "Ga on a site of Zn, at a charge of +1", "r2SCAN": 0.013, "HSE06": 0.016, "PBEsol": 0.012}, {"member": "Ag on a site of Zn, at a charge of −1", "r2SCAN": -0.008, "HSE06": -0.008, "PBEsol": -0.005}, {"member": "Cd on a site of Zn, neutral", "r2SCAN": -0.013, "HSE06": -0.011, "PBEsol": -0.012}, {"member": "In on a site of Zn, at a charge of +1", "r2SCAN": 0.0, "HSE06": 0.004, "PBEsol": -0.001}, {"member": "Hg on a site of Zn, neutral", "r2SCAN": -0.012, "HSE06": -0.009, "PBEsol": -0.011}], "agreement": {"margin": 0.01, "all methods": {"on_each_member's_sign": {"agree": 8, "disagree": 0, "too_close_to_tell": 8}, "on_each_pair's_order": {"agree": 68, "disagree": 0, "too_close_to_tell": 52}}, "HSE06 against r2SCAN": {"on_each_member's_sign": {"agree": 8, "disagree": 0, "too_close_to_tell": 8}, "on_each_pair's_order": {"agree": 72, "disagree": 0, "too_close_to_tell": 48}, "mean_difference": 0.00144, "mean_absolute_difference_as_percent_of_the_mean_size": 21.7, "mean_absolute_difference_in_changes_between_members_as_percent_of_their_mean_size": 18.0}, "PBEsol against r2SCAN": {"on_each_member's_sign": {"agree": 11, "disagree": 0, "too_close_to_tell": 5}, "on_each_pair's_order": {"agree": 72, "disagree": 0, "too_close_to_tell": 48}, "mean_difference": 0.000313, "mean_absolute_difference_as_percent_of_the_mean_size": 15.7, "mean_absolute_difference_in_changes_between_members_as_percent_of_their_mean_size": 18.2}}}]}